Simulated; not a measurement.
{"formula": "Co2AuSe4", "space_group": "Fd-3m", "property": "magnetic ground state among collinear orders", "method": {"name": "r²SCAN", "program": "dft", "known_error": "On metals of V to Ni other than oxides and halides in our tests, it told rightly whether a magnet has a net moment or is an antiferromagnet in 82 of 96, made strong magnets' net moments 14% too large on average, and gave moments to 13 of 22 that have no magnetic order. Its competing phases and elements may have used any of our builds. Put on one zero, their energies agreed within 0.13 meV per atom in nine of ten, but about one magnetic run in fifty ended in another state."}, "notes": ["The values leave out spin–orbit coupling."], "structure": {"origin_choice": 2, "cell": {"a": 10.189}, "sites": [["Au", "8a", 0.125, 0.125, 0.125], ["Co", "16d", 0.5, 0.5, 0.5], ["Se", "32e", 0.2672, 0.2672, 0.2672]], "relaxed_in": "r²SCAN", "starting_structure": "a guess, made by putting other elements into a structure that a learned potential had relaxed, and scaling its cell"}, "values": {"magnetic_order": "none", "kind_of_order_is_decided_in_this_method": true, "net_moment_μB_per_formula_unit": 0.0}, "ground_state": {"method": "r²SCAN", "program": "dft", "energy_above_hull_meV_per_atom": 22}, "notes_on_the_results": {"notes": ["No lower state came from starting with parallel or opposed spins."]}}